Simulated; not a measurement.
{"formula": "EuY2Cu2Al7", "space_group": "R-3m", "property": "Bader charges", "method": {"name": "r²SCAN, with Bader's analysis of the density", "program": "our DFT code", "known_error": "In our tests on over 100 crystals, our DFT code's and VASP's mean charges of an element differed by 0.01 e in the median, and by about 0.3 e at most, in perchlorates, where our DFT code's match a calculation with all the electrons."}, "notes": ["Sites are numbered by element in the order of the structure's list, and are given only where an element's atoms differ by 0.05 e or more.", "A Bader charge is not an oxidation state: in a salt it's usually smaller, and in an alloy it also counts how the atoms share the space.", "Our own script averages the atoms' charges, and gives any maximum of the density on a bond between two like atoms of a non-metal or metalloid to those atoms.", "Electrons between the atoms, as in an electride, count as an atom's unless the density has a maximum there.", "The remaining notes are on the crystal's structure and ground state.", "r²SCAN puts Eu's filled 4f levels too high, which narrows the gap of a compound of divalent Eu or closes it, and its volume can be 5% too small.", "r²SCAN can choose the wrong magnetic order in a metal."], "values": {"mean_charges_e": {"Eu": 1.25, "Y": 1.41, "Cu": -1.61, "Al": -0.12}, "charges_of_unlike_sites_e": {"Al1": -0.44, "Al2": -0.07}, "mean_basin_volumes_Å3": {"Eu": 19.6, "Y": 17.0, "Cu": 21.3, "Al": 18.3}}, "structure": {"cell": {"a": 5.528, "c": 25.426}, "sites": [["Eu", "3a", 0, 0, 0], ["Y", "6c", 0, 0, 0.142], ["Cu", "6c", 0, 0, 0.3352], ["Al", "3b", 0, 0, 0.5], ["Al", "18h", 0.1637, 0.8363, 0.2546]], "relaxed_in": "r²SCAN", "starting_structure": "a guess, made by putting other elements into another crystal's structure, and relaxing or resizing it with learned potentials"}, "ground_state": {"method": "r²SCAN", "program": "our DFT code", "energy_above_hull_meV_per_atom": 0, "magnetic_order": "antiferromagnetic"}, "run_times": {"this_property": ["Our DFT code, r²SCAN single point with Bader charges (24 atoms, 250 k-points, spin-polarised): 7.0 min on 16 vCPUs (Intel Xeon)."]}}